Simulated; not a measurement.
{"material": "P2₁/m TaSe₃(001) on Ia-3d Y₃Al₅O₁₂(110)", "family": "metals on semiconductors and insulators", "design": {"substrate": "Y3Al5O12", "film": "TaSe3", "fit": 1}, "method": "One abrupt interface between two stoichiometric slabs in vacuum, at 0 K, with the film strained to the substrate. Indices are on the axes of each space group's standard setting. Each crystal was relaxed beforehand in r²SCAN+rVV10 in VASP. The learned potential PET-MAD ranked its faces and endings, and with D3 chose the arrangement, and but for magnetic metals and some other magnets set the film's thinning and inner displacements and each slab's far face, which DFT holds as they are. r²SCAN+rVV10 in our DFT code (PAW, 480 eV, dipole correction) relaxed up to 6 Å on each side of the interface, and the same atoms of each slab alone, for up to three pairs of endings. The values are those of the pair with the highest work of separation less the cost of its two cuts, which is the potential's less what the bare slabs gain in DFT. That pair's bare substrate is then looked up in a table, made once beforehand, of the slabs that this library's calculations relaxed for the same cut of that face. The lowest in the same cell and on the same k-mesh is taken, unless one on another mesh, or in a smaller cell that tiles this one, is clearly lower. Any with more paired anions is passed over. The table's slab is run as it stands, in this cell and on this k-mesh, and here it's 0.26 J/m² lower than the search's own. So the work of separation, the substrate's bare levels and the dipole are that slab's. The bare film is the search's own, and may not be its lowest. The field that carries the joined cell's band edges to the interface is still fitted with the search's own slab. Band edges are those of the unstrained bulk crystals in HSE06, plus any spin–orbit shift, lined up by the atoms' potentials in each slab's middle, and followed to the interface along any field there. The spin–orbit shifts of Y₃Al₅O₁₂ are from r²SCAN in VASP.", "check_against_measurements": {"summary": "The barriers were compared with published measurements on 249 pairs, whatever face was measured and with a pair's two barriers related by its measured gap, and were 0.45 eV off for electrons and 0.53 for holes (root mean square), with the largest misses on wide gaps. Their differences between two substrates under one metal beat predicting none, though for electrons only narrowly without the gaps of over 5 eV, but those between two metals on one substrate didn't: they were 0.44 eV off against 0.38, though 70% of those measured at 0.2 eV or more had the right sign. The works were compared with those of 62 pairs, mostly from liquid drops on ceramics or glass and then raised by 28% (the median by which the solid metals' calculated surface energies exceed their liquids' measured surface tensions), and were 0.76 J/m² too high on average, most of all on nitrides, SiC and diamond, and their differences were worse than predicting none (1.04 against 0.54 J/m²). The dipole is unchecked. Where two metals' barriers were calculated to differ by 0.65 eV or more, the measured difference was typically a third of that, so a ranking of metals is the calculation's, and may not hold in real contacts. The 25 electron barriers that were calculated at 0.6 eV or less, with 1.5 eV or more for holes, were 0.5 eV too low on average. About a fifth of the library was added after this comparison: most of its magnets, ordered alloys and semimetals, every crystal of over 24 atoms, and those with Pr, Nd or a noble gas. Eleven electron barriers with those metals, seven of them Cr's, were then 0.77 eV off, or 0.43 without Cr on BN, which was 2.2 eV too low. Three more were stopped unfinished.", "properties": {"electron barrier": {"bar": "missed, with an error in a change of substrate of 0.63 eV, against a bar of 0.40 and 1.31 for predicting no change", "least_change_taken_as_resolved": "0.65 eV"}, "hole barrier": {"bar": "missed, with an error in a change of substrate of 0.80 eV, against a bar of 0.40 and 1.71 for predicting no change", "least_change_taken_as_resolved": "0.8 eV"}}, "failed": {"a barrier's change between two metals on one substrate": "an error of 0.44 eV, against a bar of 0.40 and 0.38 for predicting no change", "work of separation": "an error in a change of 1.04 J/m², against a bar of 0.45 and 0.54 for predicting no change"}}, "known_limit": "Against measurements of liquid metals on crystals with a gap, this method's works of separation did worse than predicting no change. They are those of ideal, clean faces, and can be many times the measured ones, above all on diamond, SiC and nitrides.", "warnings": ["Only those faces of Y₃Al₅O₁₂ that have small cells were tried, so it may have one of lower energy.", "Nothing tests how far the two crystals would react in time, or whether this interface could be grown. Other faces, endings or oxygen contents can give very different values."], "caution": "Some of these results are doubtful; see the notes after them.", "substrate": {"formula": "Y3Al5O12", "space_group": "Ia-3d", "lattice_lengths_A": [11.98, 11.98, 11.98], "face": "(110)", "cells_in_the_ending": 1, "outer_planes_before_relaxing": "O, YAl at 0.4 Å, O₃ at 1.0 Å, Y₂Al₂O₄ at 1.6 Å (the cut goes through a plane of O₄, and leaves it partly filled, with O)", "on_the_relaxed_bare_face": "each element's outermost atom lies at a depth of 0.0 Å for O, 0.6 Å for Y and 0.7 Å for Al", "hse06_gap_eV": 6.25, "r2scan_rvv10_gap_without_spin_orbit_coupling_eV": 5.06, "spin_orbit_coupling_included": true, "bare_ionisation_energy_eV": 7.45, "bare_electron_affinity_eV": 1.2}, "film": {"formula": "TaSe3", "space_group": "P2_1/m", "lattice_lengths_A": [9.876, 3.516, 10.539], "face": "(001)", "cells_in_the_ending": 1, "outer_planes_before_relaxing": "Se, Se₂ at 0.6 Å, Ta at 1.1 Å, Ta at 2.5 Å", "on_the_relaxed_bare_face": "each element's outermost atom lies at a depth of 0.0 Å for Se and 1.5 Å for Ta", "note": "The lattice lengths are the unstrained crystal's, and the bare levels the strained film's.", "bare_work_function_eV": 5.7}, "fit": "3 cells of TaSe₃(001) on 1 of Y₃Al₅O₁₂(110), with [110] along [1-1-1], in 101.5 Å² and 296 atoms; the film is strained by −1.0% and −1.6% in the plane and +2.1% along its normal", "values": {"electron_barrier_eV": 3.28, "hole_barrier_eV": 2.96, "work_of_separation_J_per_m2": 0.6, "shortest_distance_across_A": 1.79, "interface_dipole_eV": 1.22}, "standard_errors": {}, "definitions": {"electron_barrier_eV": "The substrate's conduction edge less the Fermi level.", "hole_barrier_eV": "The Fermi level less the substrate's valence edge.", "work_of_separation_J_per_m2": "The energy to part the interface into two relaxed slabs, with the film still strained.", "shortest_distance_across_A": "The shortest distance between an atom of the substrate and one of the film.", "interface_dipole_eV": "How far joining raises the film's levels against the substrate's, from where a common vacuum level puts them."}, "search": ["the learned potential PET-MAD, with D3's dispersion, relaxed 32 placings, and has a work of separation of 0.97 J/m² for this one, against its own bare slabs", "Y₃Al₅O₁₂ ends, before relaxing and in one cell of its face, in O, YAl at 0.4 Å, O₃ at 1.0 Å, Y₂Al₂O₄ at 1.6 Å (the cut goes through a plane of O₄, and leaves it partly filled, with O)", "TaSe₃ ends, before relaxing and in one cell of its face, in Se, Se₂ at 0.6 Å, Ta at 1.1 Å, Ta at 2.5 Å"], "other_endings": [], "bonding": "shortest distance across 1.79 Å (Se–O, the film's atom first); contacts within 1.17 times their covalent radii and 0.7 Å of both atoms' shortest: Se–O 1.0 per nm² at 1.79 Å, Se–Al 3.0 per nm² at 2.48–2.80 Å, Se–Y 3.9 per nm² at 2.85–3.57 Å", "structure": {"cell_A": [[10.375, 0.0, 0.0], [-3.458, 9.782, 0.0], [0.0, 0.0, 56.0]], "symbols": "O Y Al O O O Y Y Al Al O O O O O O O O Al Al Al Al O O O O O O O O Y Y Al Al O O O O Y Y Al Al O O O O Y Y Al Al O O O O O O O O Al Al Al Al O O O O O O O O Y Y Al Al O O O O Y Y Al Al O O O O Y Y Al Al O O O O O O O O Al Al Al Al O O O O O O O O Y Y Al Al O O O O Y Y Al Al O O O O Y Y Al Al O O O O O O O O Al Al Al Al O O O O O O O O Y Y Al Al O O O O Y Y Al Al O O O O Y Y Al Al O O O O O O O O Al Al Al Al O O O O O O O O Y Y Al Al O O O Y Al O Se Se Se Ta Ta Se Se Se Se Se Se Ta Ta Se Se Se Se Se Se Ta Ta Se Se Se Se Se Se Ta Ta Se Se Se Se Se Se Ta Ta Se Se Se Se Se Se Ta Ta Se Se Se Se Se Se Ta Ta Se Se Se Se Se Se Ta Ta Se Se Se Se Se Se Ta Ta Se Se Se Se Se Se Ta Ta Se Se Se Se Se Se Ta Ta Se Se Se Se Se Se Ta Ta Se Se Se", "substrate_atoms": 200, "positions_from_the_learned_potential_A": [[2.89, 2.3, 7.04], [6.27, 4.74, 7.39], [4.39, 2.21, 7.8], [6.03, 1.92, 7.14], [2.37, 5.06, 7.82], [-0.4, 4.88, 7.75], [1.13, 3.18, 7.91], [0.95, 6.58, 8.23], [4.17, 7.96, 8.44], [7.53, 1.71, 8.13], [9.15, 1.07, 8.03], [2.61, 8.51, 8.15], [7.46, 6.0, 8.49], [4.8, 3.78, 8.57], [4.73, 6.34, 8.37], [7.62, 3.45, 8.58], [0.26, 8.62, 9.11], [1.24, 1.22, 9.12], [10.16, 0.24, 9.33], [-1.57, 4.86, 9.17], [3.47, 4.93, 9.25], [1.76, 9.61, 9.36], [6.73, 1.01, 9.59], [5.3, 8.72, 9.5], [2.34, 3.56, 9.93], [-0.52, 6.25, 10.0], [-0.54, 3.62, 10.12], [2.37, 6.26, 10.1], [-2.57, 8.49, 10.19], [4.19, 1.4, 9.59], [6.21, 6.73, 10.23], [6.19, 3.14, 10.39], [2.49, 1.82, 10.16], [-0.86, 7.96, 10.26], [4.67, 4.9, 10.8], [7.5, 4.93, 10.83], [2.14, 9.02, 11.06], [9.82, 0.8, 11.04], [0.88, 4.87, 11.34], [7.76, 0.02, 11.47], [2.6, 7.35, 11.45], [9.49, 2.49, 11.4], [4.29, 7.56, 11.85], [7.8, 2.3, 11.87], [-0.49, 8.42, 11.97], [2.28, 1.38, 11.88], [4.28, 0.58, 12.48], [-2.61, 9.16, 12.4], [7.79, 5.51, 12.46], [4.31, 4.3, 12.42], [5.27, 2.79, 12.45], [6.8, 6.98, 12.48], [0.14, 3.12, 12.68], [1.59, 6.66, 12.68], [-0.89, 5.78, 12.82], [2.62, 4.0, 12.82], [5.65, 9.19, 13.34], [6.45, 0.59, 13.34], [6.92, 2.45, 13.51], [1.73, 2.45, 13.51], [5.19, 7.34, 13.51], [-0.0, 7.34, 13.51], [4.72, 5.48, 13.68], [7.38, 4.3, 13.68], [0.89, 8.89, 14.2], [0.84, 0.89, 14.2], [3.32, 1.77, 14.34], [-1.59, 8.01, 14.34], [8.51, 2.06, 14.51], [3.6, 7.72, 14.51], [-0.86, 4.28, 14.57], [2.59, 5.5, 14.57], [2.59, 9.17, 14.57], [9.51, 0.61, 14.57], [0.47, 6.26, 15.03], [1.26, 3.52, 15.03], [6.08, 7.16, 15.2], [6.02, 2.62, 15.2], [2.59, -0.0, 15.63], [6.05, 4.89, 15.63], [7.78, 7.34, 15.63], [4.32, 2.45, 15.63], [8.18, 5.67, 16.06], [3.92, 4.11, 16.06], [9.21, 0.08, 16.23], [2.9, 9.7, 16.23], [4.32, 7.95, 16.69], [7.78, 1.83, 16.69], [0.86, 3.06, 16.69], [0.86, 6.72, 16.69], [2.57, 6.26, 16.75], [-0.84, 3.52, 16.75], [4.02, 1.28, 16.92], [-2.29, 8.51, 16.92], [1.17, 1.36, 17.06], [0.56, 8.42, 17.06], [7.05, 3.83, 17.58], [5.05, 5.95, 17.58], [3.46, 4.89, 17.75], [5.19, -0.0, 17.75], [0.0, 0.0, 17.75], [-1.73, 4.89, 17.75], [-0.14, 5.95, 17.92], [1.87, 3.83, 17.92], [5.75, 8.42, 18.44], [6.35, 1.36, 18.44], [2.9, 8.51, 18.58], [9.21, 1.28, 18.58], [4.35, 3.52, 18.75], [7.75, 6.26, 18.75], [2.59, 1.83, 18.81], [-0.86, 7.95, 18.81], [6.05, 6.72, 18.81], [6.05, 3.06, 18.81], [-2.29, 9.7, 19.27], [4.02, 0.08, 19.27], [-1.26, 4.11, 19.44], [2.99, 5.67, 19.44], [4.32, 9.78, 19.87], [0.86, 4.89, 19.87], [-0.86, 2.45, 19.87], [2.59, 7.34, 19.87], [0.84, 2.62, 20.29], [0.89, 7.16, 20.29], [6.45, 3.52, 20.46], [5.65, 6.26, 20.46], [7.78, 5.5, 20.92], [4.32, 4.28, 20.92], [4.32, 0.61, 20.92], [-2.59, 9.17, 20.92], [-1.59, 7.72, 20.98], [3.32, 2.06, 20.98], [3.6, 8.01, 21.15], [8.51, 1.77, 21.15], [6.02, 0.89, 21.29], [6.08, 8.89, 21.29], [2.2, 4.3, 21.82], [-0.47, 5.48, 21.82], [-0.0, 7.34, 21.98], [5.19, 7.34, 21.98], [1.73, 2.45, 21.98], [6.92, 2.45, 21.98], [1.26, 0.59, 22.15], [0.47, 9.19, 22.15], [7.82, 4.0, 22.66], [4.29, 5.79, 22.65], [6.78, 6.67, 22.79], [5.32, 3.13, 22.75], [1.59, 6.97, 23.0], [0.14, 2.82, 23.0], [2.6, 9.14, 23.03], [9.52, 0.62, 23.07], [-0.85, 4.28, 23.06], [2.59, 5.51, 23.07], [7.38, 1.36, 23.47], [4.7, 8.41, 23.52], [2.61, 2.27, 23.66], [-0.9, 7.53, 23.67], [6.07, 4.88, 24.09], [2.56, 0.0, 24.06], [4.31, 2.48, 24.04], [7.78, 7.33, 24.09], [4.71, 0.79, 24.4], [-2.99, 9.0, 24.54], [2.31, 5.03, 24.75], [-0.54, 4.83, 24.7], [0.91, 3.11, 25.25], [0.86, 6.69, 25.28], [4.32, 7.91, 25.18], [7.78, 1.83, 25.12], [9.48, 1.33, 25.23], [2.6, 8.39, 25.3], [7.46, 6.15, 25.34], [4.69, 3.59, 25.32], [4.64, 6.23, 25.5], [7.49, 3.5, 25.49], [0.16, 8.79, 26.06], [1.65, 1.01, 26.12], [-3.39, 9.76, 26.29], [-1.68, 4.92, 26.28], [3.53, 4.87, 26.3], [5.12, 0.11, 26.01], [6.76, 0.93, 26.27], [5.31, 8.63, 26.44], [2.51, 3.42, 26.75], [-0.67, 6.39, 26.81], [-0.46, 3.69, 27.0], [2.28, 6.09, 27.29], [-2.64, 8.39, 27.27], [4.46, 1.28, 27.24], [6.21, 6.54, 27.24], [6.02, 3.18, 27.29], [2.81, 1.8, 27.21], [-0.96, 8.04, 27.22], [4.75, 4.87, 27.65], [7.49, 4.91, 27.66], [9.84, 0.88, 27.83], [7.84, 0.06, 27.99], [9.35, 2.52, 28.07], [7.68, 2.19, 28.42], [5.27, 8.7, 48.96], [2.36, 7.67, 48.12], [0.3, 5.1, 47.81], [4.74, 6.67, 47.47], [0.62, 7.05, 46.08], [5.1, 8.64, 45.8], [-0.61, 4.78, 45.54], [2.95, 6.04, 45.39], [0.7, 7.08, 43.33], [4.24, 8.33, 43.22], [-1.4, 4.51, 42.89], [3.02, 6.07, 42.63], [-1.07, 6.46, 41.17], [3.4, 8.03, 40.92], [1.32, 5.46, 40.59], [8.34, 4.28, 40.05], [-0.71, 6.58, 38.37], [5.15, 8.65, 37.82], [3.07, 6.08, 37.5], [8.69, 4.4, 37.25], [3.45, 8.05, 35.78], [-1.35, 6.36, 35.54], [2.21, 5.79, 35.19], [5.77, 7.04, 35.09], [3.55, 8.06, 33.02], [-2.12, 6.08, 32.92], [1.25, 5.39, 32.18], [5.91, 7.11, 32.34], [1.82, 7.41, 30.8], [7.42, 5.76, 30.62], [4.23, 6.53, 30.21], [1.53, 5.56, 28.86], [7.58, 2.18, 48.96], [4.67, 1.15, 48.12], [-0.86, 8.36, 47.81], [7.05, 0.15, 47.47], [2.93, 0.53, 46.08], [7.41, 2.11, 45.8], [-1.77, 8.04, 45.54], [1.79, 9.3, 45.39], [3.0, 0.56, 43.33], [6.55, 1.81, 43.22], [-2.55, 7.77, 42.89], [1.86, 9.33, 42.63], [-2.22, 9.72, 41.17], [5.71, 1.51, 40.92], [0.17, 8.72, 40.59], [7.19, 7.54, 40.05], [1.59, 0.06, 38.37], [7.45, 2.13, 37.82], [1.92, 9.34, 37.5], [7.53, 7.66, 37.25], [5.75, 1.53, 35.78], [-2.51, 9.62, 35.54], [1.06, 9.05, 35.19], [8.07, 0.52, 35.09], [5.85, 1.56, 33.05], [-3.25, 9.37, 33.08], [0.26, 8.7, 32.57], [8.22, 0.56, 32.38], [3.99, 0.91, 31.0], [6.22, 9.04, 30.61], [2.92, 9.75, 30.42], [-0.05, 8.58, 29.48], [6.42, 5.44, 48.96], [3.51, 4.41, 48.12], [1.45, 1.84, 47.81], [5.9, 3.41, 47.47], [1.77, 3.79, 46.08], [6.26, 5.38, 45.8], [0.54, 1.52, 45.54], [4.1, 2.78, 45.39], [1.85, 3.82, 43.33], [5.4, 5.07, 43.22], [-0.24, 1.25, 42.89], [4.17, 2.81, 42.63], [0.09, 3.2, 41.17], [4.55, 4.77, 40.92], [2.48, 2.2, 40.59], [9.49, 1.02, 40.05], [0.44, 3.32, 38.37], [6.3, 5.39, 37.82], [4.22, 2.82, 37.5], [9.84, 1.14, 37.25], [4.6, 4.79, 35.78], [-0.2, 3.09, 35.54], [3.37, 2.53, 35.19], [6.92, 3.78, 35.09], [4.68, 4.85, 32.96], [-0.94, 2.83, 32.99], [2.57, 2.32, 32.57], [7.04, 3.8, 32.34], [3.0, 4.24, 30.73], [8.68, 2.57, 30.72], [5.3, 3.12, 30.32], [2.12, 2.03, 29.55]], "relaxed_positions_A": [[2.89, 2.3, 7.04], [6.27, 4.74, 7.39], [4.39, 2.21, 7.8], [6.03, 1.92, 7.14], [2.37, 5.06, 7.82], [-0.4, 4.88, 7.75], [1.13, 3.18, 7.91], [0.95, 6.58, 8.23], [4.17, 7.96, 8.44], [7.53, 1.71, 8.13], [9.15, 1.07, 8.03], [2.61, 8.51, 8.15], [7.46, 6.0, 8.49], [4.8, 3.78, 8.57], [4.73, 6.34, 8.37], [7.62, 3.45, 8.58], [0.26, 8.62, 9.11], [1.24, 1.22, 9.12], [10.16, 0.24, 9.33], [-1.57, 4.86, 9.17], [3.47, 4.93, 9.25], [1.76, 9.61, 9.36], [6.73, 1.01, 9.59], [5.3, 8.72, 9.5], [2.34, 3.56, 9.93], [-0.52, 6.25, 10.0], [-0.54, 3.62, 10.12], [2.37, 6.26, 10.1], [-2.57, 8.49, 10.19], [4.19, 1.4, 9.59], [6.21, 6.73, 10.23], [6.19, 3.14, 10.39], [2.49, 1.82, 10.16], [-0.86, 7.96, 10.26], [4.67, 4.9, 10.8], [7.5, 4.93, 10.83], [2.14, 9.02, 11.06], [9.82, 0.8, 11.04], [0.88, 4.87, 11.34], [7.76, 0.02, 11.47], [2.6, 7.35, 11.45], [9.49, 2.49, 11.4], [4.29, 7.56, 11.85], [7.8, 2.3, 11.87], [-0.49, 8.42, 11.97], [2.28, 1.38, 11.88], [4.28, 0.58, 12.48], [-2.61, 9.16, 12.4], [7.79, 5.51, 12.46], [4.31, 4.3, 12.42], [5.27, 2.79, 12.45], [6.8, 6.98, 12.48], [0.14, 3.12, 12.68], [1.59, 6.66, 12.68], [-0.89, 5.78, 12.82], [2.62, 4.0, 12.82], [5.65, 9.19, 13.34], [6.45, 0.59, 13.34], [6.92, 2.45, 13.51], [1.73, 2.45, 13.51], [5.19, 7.34, 13.51], [0.0, 7.34, 13.51], [4.72, 5.48, 13.68], [7.38, 4.3, 13.68], [0.89, 8.89, 14.2], [0.84, 0.89, 14.2], [3.32, 1.77, 14.34], [-1.59, 8.01, 14.34], [8.51, 2.06, 14.51], [3.6, 7.72, 14.51], [-0.86, 4.28, 14.57], [2.59, 5.5, 14.57], [2.59, 9.17, 14.57], [9.51, 0.61, 14.57], [0.47, 6.26, 15.03], [1.26, 3.52, 15.03], [6.08, 7.16, 15.2], [6.02, 2.62, 15.2], [2.59, 0.0, 15.63], [6.05, 4.89, 15.63], [7.78, 7.34, 15.63], [4.32, 2.45, 15.63], [8.18, 5.67, 16.06], [3.92, 4.11, 16.06], [9.21, 0.08, 16.23], [2.9, 9.7, 16.23], [4.32, 7.95, 16.69], [7.78, 1.83, 16.69], [0.86, 3.06, 16.69], [0.86, 6.72, 16.69], [2.57, 6.26, 16.75], [-0.84, 3.52, 16.75], [4.02, 1.28, 16.92], [-2.29, 8.51, 16.92], [1.17, 1.36, 17.06], [0.56, 8.42, 17.06], [7.05, 3.83, 17.58], [5.05, 5.95, 17.58], [3.46, 4.89, 17.75], [5.19, 0.0, 17.75], [0.0, 0.0, 17.75], [-1.73, 4.89, 17.75], [-0.14, 5.95, 17.92], [1.87, 3.83, 17.92], [5.75, 8.42, 18.44], [6.35, 1.36, 18.44], [2.9, 8.51, 18.58], [9.21, 1.28, 18.58], [4.35, 3.52, 18.75], [7.75, 6.26, 18.75], [2.59, 1.83, 18.81], [-0.86, 7.95, 18.81], [6.05, 6.72, 18.81], [6.05, 3.06, 18.81], [-2.29, 9.7, 19.27], [4.02, 0.08, 19.27], [-1.26, 4.11, 19.44], [2.99, 5.67, 19.44], [4.32, 9.78, 19.87], [0.86, 4.89, 19.87], [-0.86, 2.45, 19.87], [2.59, 7.34, 19.87], [0.84, 2.62, 20.29], [0.89, 7.16, 20.29], [6.45, 3.52, 20.46], [5.65, 6.26, 20.46], [7.78, 5.5, 20.92], [4.32, 4.28, 20.92], [4.32, 0.61, 20.92], [-2.59, 9.17, 20.92], [-1.59, 7.72, 20.98], [3.32, 2.06, 20.98], [3.6, 8.01, 21.15], [8.51, 1.77, 21.15], [6.02, 0.89, 21.29], [6.08, 8.89, 21.29], [2.2, 4.3, 21.82], [-0.47, 5.48, 21.82], [0.0, 7.34, 21.98], [5.19, 7.34, 21.98], [1.73, 2.45, 21.98], [6.92, 2.45, 21.98], [1.26, 0.59, 22.15], [0.47, 9.19, 22.15], [7.82, 4.0, 22.67], [4.29, 5.79, 22.67], [6.78, 6.67, 22.8], [5.32, 3.13, 22.77], [1.59, 6.97, 23.01], [0.14, 2.82, 23.01], [2.6, 9.14, 23.01], [9.52, 0.62, 23.06], [-0.85, 4.28, 23.06], [2.59, 5.51, 23.07], [7.38, 1.35, 23.47], [4.7, 8.4, 23.54], [2.61, 2.28, 23.67], [-0.89, 7.53, 23.68], [6.07, 4.88, 24.09], [2.56, 0.01, 24.04], [4.31, 2.48, 24.04], [7.78, 7.34, 24.09], [4.7, 0.79, 24.4], [-2.98, 9.0, 24.56], [2.31, 5.04, 24.76], [-0.54, 4.83, 24.7], [0.9, 3.11, 25.25], [0.83, 6.7, 25.25], [4.31, 7.9, 25.19], [7.78, 1.83, 25.11], [9.47, 1.33, 25.24], [2.59, 8.38, 25.33], [7.46, 6.16, 25.35], [4.68, 3.59, 25.33], [4.64, 6.22, 25.54], [7.48, 3.5, 25.5], [0.14, 8.79, 26.07], [1.64, 1.01, 26.13], [-3.4, 9.76, 26.29], [-1.69, 4.92, 26.27], [3.53, 4.85, 26.3], [5.1, 0.11, 26.0], [6.75, 0.93, 26.25], [5.32, 8.63, 26.45], [2.49, 3.43, 26.78], [-0.67, 6.38, 26.83], [-0.46, 3.69, 27.0], [2.28, 6.09, 27.34], [-2.64, 8.39, 27.31], [4.45, 1.27, 27.25], [6.21, 6.53, 27.27], [6.01, 3.17, 27.28], [2.81, 1.8, 27.21], [-0.98, 8.02, 27.2], [4.72, 4.86, 27.7], [7.48, 4.89, 27.65], [9.82, 0.87, 27.84], [7.81, 0.05, 27.97], [9.3, 2.51, 28.03], [7.66, 2.16, 28.41], [5.3, 8.72, 49.02], [2.39, 7.68, 48.17], [0.33, 5.12, 47.86], [4.78, 6.69, 47.53], [0.65, 7.07, 46.14], [5.14, 8.65, 45.85], [-0.58, 4.8, 45.6], [2.98, 6.05, 45.44], [0.73, 7.09, 43.39], [4.27, 8.35, 43.28], [-1.36, 4.52, 42.94], [3.05, 6.08, 42.69], [-1.04, 6.47, 41.23], [3.43, 8.05, 40.98], [1.35, 5.48, 40.65], [8.37, 4.29, 40.11], [-0.68, 6.59, 38.42], [5.18, 8.67, 37.88], [3.1, 6.1, 37.55], [8.72, 4.42, 37.3], [3.48, 8.07, 35.84], [-1.32, 6.37, 35.6], [2.25, 5.8, 35.25], [5.8, 7.05, 35.14], [3.6, 8.08, 33.07], [-2.08, 6.11, 33.04], [1.29, 5.39, 32.12], [5.97, 7.13, 32.38], [1.89, 7.44, 30.8], [7.43, 5.79, 30.65], [4.28, 6.54, 30.27], [1.52, 5.54, 28.86], [7.61, 2.19, 49.02], [4.7, 1.16, 48.17], [-0.82, 8.38, 47.86], [7.08, 0.17, 47.53], [2.96, 0.54, 46.14], [7.44, 2.13, 45.85], [-1.73, 8.06, 45.6], [1.83, 9.31, 45.44], [3.03, 0.57, 43.39], [6.58, 1.82, 43.28], [-2.52, 7.78, 42.94], [1.9, 9.34, 42.69], [-2.19, 9.73, 41.23], [5.74, 1.53, 40.98], [0.2, 8.74, 40.65], [7.22, 7.55, 40.11], [1.62, 0.07, 38.42], [7.48, 2.15, 37.88], [1.95, 9.36, 37.55], [7.57, 7.68, 37.3], [5.78, 1.55, 35.84], [-2.47, 9.63, 35.6], [1.09, 9.06, 35.25], [8.11, 0.53, 35.14], [5.91, 1.59, 33.1], [-3.21, 9.37, 33.12], [0.32, 8.73, 32.57], [8.28, 0.57, 32.42], [4.06, 0.94, 30.99], [6.26, 9.05, 30.63], [3.01, 9.77, 30.48], [0.16, 8.64, 29.39], [6.46, 5.46, 49.02], [3.55, 4.42, 48.17], [1.48, 1.86, 47.86], [5.93, 3.43, 47.53], [1.81, 3.81, 46.14], [6.29, 5.39, 45.85], [0.57, 1.53, 45.6], [4.13, 2.79, 45.44], [1.88, 3.83, 43.39], [5.43, 5.09, 43.28], [-0.21, 1.26, 42.94], [4.2, 2.82, 42.69], [0.12, 3.21, 41.23], [4.59, 4.79, 40.98], [2.51, 2.22, 40.65], [9.52, 1.03, 40.11], [0.47, 3.33, 38.42], [6.33, 5.41, 37.88], [4.25, 2.84, 37.55], [9.87, 1.16, 37.3], [4.63, 4.81, 35.84], [-0.17, 3.11, 35.6], [3.4, 2.54, 35.25], [6.95, 3.79, 35.14], [4.74, 4.87, 33.03], [-0.91, 2.85, 33.05], [2.64, 2.34, 32.59], [7.09, 3.85, 32.39], [3.08, 4.24, 30.71], [8.69, 2.58, 30.76], [5.37, 3.15, 30.37], [2.16, 2.03, 29.59]], "largest_force_eV_per_A": 0.061}, "notes_on_the_results": {"warnings": ["Y₃Al₅O₁₂'s bare levels, and so the dipole, are those of its partly filled plane, and may be far from a real surface's. So may the line-up, where the crystals hardly bond.", "Alone, the slab of Y₃Al₅O₁₂ has rearranged, moving an atom of O by 2.8 Å. Its bare levels are that slab's, and the work is measured against it.", "The method joins the film to the table's slab again only where under 0.5 J/m² of work is left, so this joined cell is the search's own, and may not be the lowest. A lower one would have a higher work, and could have another line-up and dipole.", "The comparison with measurements had each search's own bare slabs and joined cell, so it doesn't test a work that is found this way."]}, "run_times": ["structure search with the learned potential PET-MAD and D3 (296 atoms): 1,381 s on 16 vCPUs (AMD EPYC).", "r²SCAN+rVV10 potentials and edges of a bulk crystal in our DFT code (80 atoms): 13 s on 16 vCPUs (AMD EPYC).", "HSE06 band edges of a bulk crystal in our DFT code (80 atoms): 28 s on 60 vCPUs (AMD EPYC).", "r²SCAN+rVV10 relaxation of a slab in our DFT code, 3 runs (96 to 296 atoms): 159 to 2,815 s each on 16 vCPUs (Intel Xeon).", "r²SCAN+rVV10 single point of a slab in our DFT code (296 atoms): 774 s on 60 vCPUs (AMD EPYC).", "r²SCAN+rVV10 single point of a slab in our DFT code, 2 runs (96 to 200 atoms): 233 to 354 s each on 16 vCPUs (Intel Xeon).", "r²SCAN+rVV10 single point of the table's slab in our DFT code (200 atoms): 424 s on 16 vCPUs (Intel Xeon).", "HSE06 band edges of Y₃Al₅O₁₂, at listed points and over the zone, in our DFT code (80 atoms): 61 s on 16 vCPUs (AMD EPYC)."]}